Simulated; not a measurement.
{"material": "Fm-3m Rh(100) on Pnma SrZrO₃(010)", "family": "metals on semiconductors and insulators", "design": {"substrate": "SrZrO3", "film": "Rh", "fit": 1}, "method": "One abrupt interface between two stoichiometric slabs in vacuum, at 0 K, with the film strained to the substrate. Indices are on the axes of each space group's standard setting. Each crystal was relaxed beforehand in r²SCAN+rVV10 in VASP. The learned potential PET-MAD ranked its faces and endings, and with D3 chose the arrangement, and but for magnetic metals and some other magnets set the film's thinning and inner displacements and each slab's far face, which DFT holds as they are. r²SCAN+rVV10 in our DFT code (PAW, 480 eV, dipole correction) relaxed up to 6 Å on each side of the interface, and the same atoms of each slab alone, for up to three pairs of endings. The values are those of the pair with the highest work of separation less the cost of its two cuts, which is the potential's less what the bare slabs gain in DFT. Band edges are those of the unstrained bulk crystals in HSE06, plus any spin–orbit shift from r²SCAN in VASP, lined up by the atoms' potentials in each slab's middle, and followed to the interface along any field there.", "check_against_measurements": {"summary": "The barriers were compared with published measurements on 249 pairs, whatever face was measured and with a pair's two barriers related by its measured gap, and were 0.45 eV off for electrons and 0.53 for holes (root mean square), with the largest misses on wide gaps. Their differences between two substrates under one metal beat predicting none, though for electrons only narrowly without the gaps of over 5 eV, but those between two metals on one substrate didn't: they were 0.44 eV off against 0.38, though 70% of those measured at 0.2 eV or more had the right sign. The works were compared with those of 62 pairs, mostly from liquid drops on ceramics or glass and then raised by 28% (the median by which the solid metals' calculated surface energies exceed their liquids' measured surface tensions), and were 0.76 J/m² too high on average, most of all on nitrides, SiC and diamond, and their differences were worse than predicting none (1.04 against 0.54 J/m²). The dipole is unchecked. Where two metals' barriers were calculated to differ by 0.65 eV or more, the measured difference was typically a third of that, so a ranking of metals is the calculation's, and may not hold in real contacts. The 25 electron barriers that were calculated at 0.6 eV or less, with 1.5 eV or more for holes, were 0.5 eV too low on average. About a fifth of the library was added after this comparison: most of its magnets, ordered alloys and semimetals, every crystal of over 24 atoms, and those with Pr, Nd or a noble gas. Eleven electron barriers with those metals, seven of them Cr's, were then 0.77 eV off, or 0.43 without Cr on BN, which was 2.2 eV too low. Three more were stopped unfinished.", "properties": {"electron barrier": {"bar": "missed, with an error in a change of substrate of 0.63 eV, against a bar of 0.40 and 1.31 for predicting no change", "least_change_taken_as_resolved": "0.65 eV"}, "hole barrier": {"bar": "missed, with an error in a change of substrate of 0.80 eV, against a bar of 0.40 and 1.71 for predicting no change", "least_change_taken_as_resolved": "0.8 eV"}}, "failed": {"a barrier's change between two metals on one substrate": "an error of 0.44 eV, against a bar of 0.40 and 0.38 for predicting no change", "work of separation": "an error in a change of 1.04 J/m², against a bar of 0.45 and 0.54 for predicting no change"}}, "known_limit": "Against measurements of liquid metals on crystals with a gap, this method's works of separation did worse than predicting no change. They are those of ideal, clean faces, and can be many times the measured ones, above all on diamond, SiC and nitrides.", "warnings": ["Nothing tests how far the two crystals would react in time, or whether this interface could be grown. Other faces, endings or oxygen contents can give very different values."], "substrate": {"formula": "SrZrO3", "space_group": "Pnma", "lattice_lengths_A": [5.826, 8.203, 5.782], "face": "(010)", "cells_in_the_ending": 1, "outer_planes_before_relaxing": "O₂, Zr₂ at 0.3 Å, O₂ at 0.6 Å, Sr₂O₂ at 2.4 Å", "on_the_relaxed_bare_face": "each element's outermost atom lies at a depth of 0.0 Å for O, 0.3 Å for Zr and 2.1 Å for Sr", "hse06_gap_eV": 5.3, "r2scan_rvv10_gap_without_spin_orbit_coupling_eV": 4.28, "spin_orbit_coupling_included": true, "bare_ionisation_energy_eV": 6.74, "bare_electron_affinity_eV": 1.43}, "film": {"formula": "Rh", "space_group": "Fm-3m", "lattice_lengths_A": [3.795, 3.795, 3.795], "face": "(100)", "cells_in_the_ending": 1, "outer_planes_before_relaxing": "Rh, Rh at 1.9 Å", "note": "The lattice lengths are the unstrained crystal's, and the bare levels the strained film's.", "bare_work_function_eV": 5.2}, "fit": "5 cells of Rh(100) on 1 of SrZrO₃(010), with [031] along [001], in 33.7 Å² and 85 atoms; the film is strained by −2.9% and −3.6% in the plane and +2.9% along its normal", "values": {"electron_barrier_eV": 2.37, "hole_barrier_eV": 2.93, "work_of_separation_J_per_m2": 1.8, "shortest_distance_across_A": 2.08, "interface_dipole_eV": 1.39}, "standard_errors": {}, "definitions": {"electron_barrier_eV": "The substrate's conduction edge less the Fermi level.", "hole_barrier_eV": "The Fermi level less the substrate's valence edge.", "work_of_separation_J_per_m2": "The energy to part the interface into two relaxed slabs, with the film still strained.", "shortest_distance_across_A": "The shortest distance between an atom of the substrate and one of the film.", "interface_dipole_eV": "How far joining raises the film's levels against the substrate's, from where a common vacuum level puts them."}, "search": ["the learned potential PET-MAD, with D3's dispersion, relaxed 32 placings of 2 pairs of endings, and has a work of separation of 1.84 J/m² for this one", "SrZrO₃ ends, before relaxing and in one cell of its face, in O₂, Zr₂ at 0.3 Å, O₂ at 0.6 Å, Sr₂O₂ at 2.4 Å"], "other_endings": ["in the same DFT with SrZrO₃ ending in Sr₂O₂, O₂ at 1.7 Å, Zr₂ at 2.1 Å, O₂ at 2.4 Å, which ranks 0.44 J/m² behind: electron barrier 1.96 eV, hole barrier 3.35 eV, dipole +3.27 eV and work of separation 1.36 J/m², with a bare ionisation energy of 5.28 eV for SrZrO₃ and Rh–O nearest across (its joined cell's furthest atom, of Rh, moved 0.25 Å)"], "bonding": "shortest distance across 2.08 Å (Rh–O, the film's atom first); contacts within 1.17 times their covalent radii and 0.7 Å of both atoms' shortest: Rh–O 5.9 per nm² at 2.08 Å, Rh–Zr 8.9 per nm² at 2.66–3.13 Å", "structure": {"cell_A": [[5.782, 0.0, 0.0], [0.0, 5.826, 0.0], [0.0, 0.0, 46.08]], "symbols": "Sr Sr O O O O Zr Zr O O Sr Sr O O O O Zr Zr O O Sr Sr O O O O Zr Zr O O Sr Sr O O O O Zr Zr O O Sr Sr O O O O Zr Zr O O Rh Rh Rh Rh Rh Rh Rh Rh Rh Rh Rh Rh Rh Rh Rh Rh Rh Rh Rh Rh Rh Rh Rh Rh Rh Rh Rh Rh Rh Rh Rh Rh Rh Rh Rh", "substrate_atoms": 50, "positions_from_the_learned_potential_A": [[3.01, 0.24, 6.98], [5.67, 3.15, 6.99], [3.27, 2.74, 6.84], [5.4, 5.65, 6.84], [1.16, 1.74, 8.58], [1.73, 4.65, 8.58], [0.01, 0.02, 8.84], [2.88, 2.93, 8.84], [4.62, 4.08, 9.14], [4.06, 1.17, 9.14], [2.91, 5.64, 10.95], [5.76, 2.73, 10.95], [2.48, 3.03, 10.93], [0.41, 0.12, 10.93], [4.12, 1.24, 12.66], [4.55, 4.15, 12.66], [2.89, 2.91, 12.97], [0.0, 0.0, 12.97], [1.66, 4.59, 13.28], [1.23, 1.67, 13.28], [2.86, 0.18, 15.02], [0.04, 3.09, 15.02], [3.31, 2.81, 15.02], [5.36, 5.72, 15.02], [1.23, 1.67, 16.76], [1.66, 4.59, 16.76], [0.0, 0.0, 17.07], [2.89, 2.91, 17.07], [4.55, 4.15, 17.39], [4.12, 1.24, 17.39], [2.93, 5.65, 19.12], [5.75, 2.74, 19.12], [2.47, 3.02, 19.12], [0.42, 0.11, 19.12], [4.13, 1.25, 20.83], [4.54, 4.16, 20.84], [2.89, 2.91, 21.18], [5.78, 5.82, 21.18], [1.66, 4.58, 21.47], [1.23, 1.67, 21.47], [2.85, 0.17, 23.22], [0.03, 3.09, 23.22], [3.34, 2.8, 23.21], [5.35, 5.72, 23.22], [1.27, 1.59, 24.78], [1.6, 4.49, 24.77], [0.02, 0.02, 25.24], [2.82, 2.93, 25.23], [4.63, 4.04, 25.45], [4.01, 1.1, 25.45], [0.35, 1.88, 39.24], [0.92, 3.62, 37.35], [1.5, 5.37, 35.41], [0.92, 3.62, 33.46], [1.5, 5.37, 31.51], [0.88, 3.65, 29.61], [1.51, 5.36, 27.69], [1.5, 5.37, 39.24], [2.08, 1.29, 37.35], [2.66, 3.04, 35.41], [2.08, 1.29, 33.46], [2.66, 3.04, 31.51], [2.08, 1.27, 29.58], [2.63, 3.06, 27.87], [3.82, 0.71, 39.24], [4.39, 2.46, 37.35], [4.97, 4.21, 35.41], [4.39, 2.46, 33.46], [4.96, 4.21, 31.52], [4.41, 2.44, 29.58], [4.94, 4.18, 27.48], [4.97, 4.21, 39.24], [5.55, 0.13, 37.35], [0.34, 1.88, 35.41], [5.55, 0.13, 33.46], [0.34, 1.88, 31.52], [5.54, 0.12, 29.51], [0.38, 1.88, 27.69], [2.66, 3.04, 39.24], [3.23, 4.79, 37.35], [3.81, 0.71, 35.41], [3.23, 4.79, 33.46], [3.82, 0.71, 31.52], [3.28, 4.82, 29.58], [3.78, 0.78, 27.47]], "relaxed_positions_A": [[3.01, 0.24, 6.98], [5.67, 3.15, 6.99], [3.27, 2.74, 6.84], [5.4, 5.65, 6.84], [1.16, 1.74, 8.58], [1.73, 4.65, 8.58], [0.01, 0.02, 8.84], [2.88, 2.93, 8.84], [4.62, 4.08, 9.14], [4.06, 1.17, 9.14], [2.91, 5.64, 10.95], [5.76, 2.73, 10.95], [2.48, 3.03, 10.93], [0.41, 0.12, 10.93], [4.12, 1.24, 12.66], [4.55, 4.15, 12.66], [2.89, 2.91, 12.97], [0.0, 0.0, 12.97], [1.66, 4.59, 13.28], [1.23, 1.67, 13.28], [2.86, 0.18, 15.02], [0.04, 3.09, 15.02], [3.31, 2.81, 15.02], [5.36, 5.72, 15.02], [1.23, 1.67, 16.76], [1.66, 4.59, 16.76], [0.0, 0.0, 17.07], [2.89, 2.91, 17.07], [4.55, 4.15, 17.39], [4.12, 1.24, 17.39], [2.93, 5.65, 19.12], [5.75, 2.74, 19.12], [2.47, 3.02, 19.12], [0.42, 0.11, 19.12], [4.14, 1.25, 20.84], [4.54, 4.17, 20.84], [2.89, 2.91, 21.16], [5.78, 5.83, 21.17], [1.65, 4.57, 21.48], [1.25, 1.66, 21.48], [2.85, 0.18, 23.22], [0.03, 3.1, 23.21], [3.35, 2.79, 23.22], [5.33, 5.72, 23.22], [1.26, 1.6, 24.79], [1.6, 4.5, 24.78], [0.02, 0.02, 25.22], [2.83, 2.93, 25.21], [4.63, 4.05, 25.48], [4.01, 1.1, 25.49], [0.35, 1.87, 39.28], [0.93, 3.62, 37.39], [1.5, 5.37, 35.45], [0.92, 3.62, 33.5], [1.5, 5.37, 31.54], [0.89, 3.64, 29.62], [1.5, 5.36, 27.72], [1.51, 5.37, 39.28], [2.08, 1.29, 37.39], [2.66, 3.04, 35.45], [2.08, 1.29, 33.5], [2.66, 3.03, 31.55], [2.08, 1.27, 29.61], [2.64, 3.04, 27.86], [3.82, 0.71, 39.28], [4.39, 2.46, 37.39], [4.97, 4.2, 35.45], [4.39, 2.46, 33.5], [4.97, 4.21, 31.55], [4.41, 2.44, 29.61], [4.94, 4.17, 27.53], [4.98, 4.2, 39.28], [5.55, 0.12, 37.39], [0.35, 1.87, 35.45], [5.55, 0.13, 33.5], [0.35, 1.87, 31.55], [5.54, 0.12, 29.57], [0.37, 1.87, 27.72], [2.66, 3.04, 39.28], [3.24, 4.79, 37.39], [3.82, 0.71, 35.45], [3.24, 4.79, 33.5], [3.82, 0.71, 31.55], [3.27, 4.81, 29.6], [3.8, 0.76, 27.53]], "largest_force_eV_per_A": 0.025}, "run_times": ["structure search with the learned potential PET-MAD and D3 (85 atoms): 163 s on 16 vCPUs (AMD EPYC).", "r²SCAN+rVV10 potentials and edges of a bulk crystal in our DFT code (20 atoms): 7 s on 16 vCPUs (AMD EPYC).", "HSE06 band edges of a bulk crystal in our DFT code (20 atoms): 8 s on 60 vCPUs (AMD EPYC).", "r²SCAN+rVV10 relaxation of a slab in our DFT code, 5 runs (35 to 85 atoms): 58 to 526 s each on 16 vCPUs (AMD EPYC, Intel Xeon).", "r²SCAN+rVV10 single point of a slab in our DFT code, 5 runs (35 to 85 atoms): 42 to 312 s each on 16 vCPUs (AMD EPYC, Intel Xeon)."]}